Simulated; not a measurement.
{"formula": "Sn(SO3)2", "space_group": "P2_1/c", "property": "phonon spectrum", "method": {"name": "harmonic phonons by finite displacements in r²SCAN", "program": "The DFT code for the forces and phonopy 4.13 for the interpolation, with our own scripts for the force constants and sums", "known_error": "In our tests of r²SCAN on insulators without moments, the highest optical frequency at Γ, without any longitudinal shift, was typically 1.3% from the measured one (91 crystals) and the entropy at 298 K 1.2% (62), with nine in ten within about 6 and 4%, but one soft polar mode was 30% too low."}, "notes": ["The force constants are from frozen waves at 8 distinct wavevectors, on a superlattice that is at least 9 Å across.", "The LO–TO splitting is from Born charges and ε∞ found by perturbation theory with r²SCAN.", "The optical frequencies at Γ are without the shift of the longitudinal modes.", "The sums over the modes are given whether or not the crystal survives to each temperature, and leave out anharmonicity and thermal expansion.", "An instability between the calculated wavevectors could be missed, as could a weak one to a uniform strain.", "The Debye temperature is that of a Debye spectrum with the same mean frequency, and can lie far from the usual one, which rests on the sound waves.", "The dispersion's lines are in the reciprocal axes of the conventional cell, and run from Γ up to the wave that doubles the primitive cell. A point with * is interpolated, which is least sure for the lowest branches, and can make a real mode imaginary. At ζ = 0 the longitudinal modes have their shift for that direction. On a superlattice under 10 Å across, a low mode with * can be off by half or more, as one was in our test of HfVGe. Here the interpolation may well make the lowest modes too soft.", "A negative frequency is an imaginary one.", "Wavevectors q are in the reciprocal axes of the conventional cell.", "The values leave out spin–orbit coupling.", "The remaining notes are on the crystal's structure and ground state.", "The gap in r²SCAN is typically 20 to 30% too narrow, by our tests."], "caution": "Some of these results are doubtful; see the notes after them.", "values": {"has_imaginary_modes": false, "highest_frequency_cm-1": 1048, "optical_frequencies_at_gamma_cm-1": [23, 38, 61, 104, 119, 124, 145, 151, 157, 159, 176, 182, 184, 193, 205, 209, 212, 226, 228, 284, 306, 326, 335, 365, 393, 405, 415, 455, 462, 470, 472, 491, 494, 502, 507, 650, 662, 670, 678, 801, 831, 846, 847, 862, 891, 926, 983, 989, 991, 1007, 1042], "highest_longitudinal_frequency_at_gamma_cm-1": 1048, "frequencies_at_zone_boundary_cm-1": {"q = (0, 1/2, 0)": [28, 28, 69, 69, 88, 88, 105, 105, 119, 119, 143, 143, 171, 171, 181, 181, 195, 195, 212, 212, 236, 236, 301, 301, 327, 327, 391, 391, 414, 414, 459, 459, 470, 470, 494, 494, 502, 502, 657, 657, 678, 678, 819, 819, 848, 848, 901, 901, 985, 985, 1000, 1000, 1042, 1042], "q = (0, 0, 1/2)": [35, 35, 70, 70, 73, 73, 103, 103, 136, 136, 154, 154, 166, 166, 178, 178, 182, 182, 216, 216, 226, 226, 297, 297, 326, 326, 388, 388, 422, 422, 459, 459, 469, 469, 494, 494, 503, 503, 661, 661, 677, 677, 819, 819, 854, 854, 894, 894, 971, 971, 991, 991, 1023, 1023], "q = (0, 1/2, 1/2)": [49, 49, 56, 56, 72, 72, 117, 117, 120, 120, 139, 139, 167, 167, 174, 174, 208, 208, 219, 219, 226, 226, 295, 295, 327, 327, 386, 386, 413, 413, 459, 459, 470, 470, 492, 492, 506, 506, 661, 661, 676, 676, 825, 825, 855, 855, 921, 921, 953, 953, 998, 998, 1022, 1022], "q = (1/2, 1/2, 0)": [52, 52, 63, 63, 106, 106, 128, 128, 145, 145, 155, 155, 166, 166, 183, 183, 195, 195, 216, 216, 222, 222, 297, 297, 326, 326, 379, 379, 410, 410, 470, 470, 478, 478, 492, 492, 496, 496, 655, 655, 665, 665, 831, 831, 859, 859, 895, 895, 979, 979, 998, 998, 1036, 1036], "q = (1/2, 0, 0)": [60, 60, 69, 97, 104, 115, 117, 121, 127, 139, 140, 149, 160, 164, 173, 189, 195, 205, 209, 212, 232, 249, 289, 307, 323, 344, 366, 369, 409, 425, 469, 469, 478, 478, 478, 489, 502, 503, 653, 655, 658, 674, 802, 850, 857, 862, 900, 916, 962, 979, 1004, 1007, 1028, 1033], "q = (1/2, 1/2, 1/2)": [63, 63, 75, 75, 78, 78, 126, 126, 151, 151, 153, 153, 175, 175, 180, 180, 192, 192, 202, 202, 244, 244, 290, 290, 336, 336, 368, 368, 417, 417, 470, 470, 483, 483, 483, 483, 502, 502, 655, 655, 666, 666, 825, 825, 858, 858, 914, 914, 962, 962, 997, 997, 1041, 1041], "q = (1/2, 0, 1/2)": [67, 67, 86, 86, 95, 95, 129, 129, 141, 141, 155, 155, 171, 171, 184, 184, 198, 198, 215, 215, 218, 218, 295, 295, 331, 331, 378, 378, 411, 411, 472, 472, 479, 479, 489, 489, 496, 496, 656, 656, 665, 665, 833, 833, 865, 865, 898, 898, 975, 975, 991, 991, 1039, 1039]}, "dispersion_cm-1": {"(ζ, 0, 0)": {"ζ = 0": [0, 0, 0, 23, 38, 61, 103, 120, 124, 145, 151, 157, 164, 176, 183, 193, 205, 209, 212, 215, 228, 230, 284, 306, 335, 342, 365, 393, 405, 433, 455, 462, 472, 472, 491, 494, 502, 508, 650, 662, 670, 678, 801, 831, 846, 862, 891, 905, 975, 983, 991, 1007, 1035, 1042], "ζ = 1/4*": [43, 46, 63, 82, 87, 95, 113, 122, 140, 141, 148, 156, 160, 172, 173, 175, 195, 201, 201, 218, 228, 229, 294, 299, 331, 341, 385, 389, 402, 406, 467, 469, 475, 475, 487, 496, 497, 499, 654, 658, 662, 677, 829, 829, 848, 854, 896, 910, 969, 983, 999, 1007, 1033, 1033], "ζ = 1/2": [60, 60, 69, 97, 104, 115, 117, 121, 127, 139, 140, 149, 160, 164, 173, 189, 195, 205, 209, 212, 232, 249, 289, 307, 323, 344, 366, 369, 409, 425, 469, 469, 478, 478, 478, 489, 502, 503, 653, 655, 658, 674, 802, 850, 857, 862, 900, 916, 962, 979, 1004, 1007, 1028, 1033]}, "(0, ζ, 0)": {"ζ = 0": [0, 0, 0, 23, 40, 61, 103, 119, 125, 145, 151, 159, 171, 176, 182, 183, 193, 209, 212, 226, 228, 236, 284, 306, 326, 338, 365, 393, 415, 425, 455, 462, 470, 472, 491, 494, 502, 507, 650, 662, 678, 678, 801, 831, 846, 847, 879, 926, 983, 989, 989, 1007, 1042, 1042], "ζ = 1/4*": [-8, 37, 39, 54, 62, 71, 99, 117, 119, 136, 148, 163, 170, 171, 175, 183, 192, 207, 210, 221, 231, 237, 291, 306, 326, 333, 374, 396, 412, 422, 456, 461, 471, 471, 493, 493, 501, 506, 652, 660, 678, 678, 807, 828, 847, 848, 884, 919, 983, 988, 993, 1005, 1042, 1042], "ζ = 1/2": [28, 28, 69, 69, 88, 88, 105, 105, 119, 119, 143, 143, 171, 171, 181, 181, 195, 195, 212, 212, 236, 236, 301, 301, 327, 327, 391, 391, 414, 414, 459, 459, 470, 470, 494, 494, 502, 502, 657, 657, 678, 678, 819, 819, 848, 848, 901, 901, 985, 985, 1000, 1000, 1042, 1042]}, "(0, 0, ζ)": {"ζ = 0": [0, 0, 0, 23, 38, 61, 103, 120, 124, 145, 151, 157, 168, 176, 183, 184, 201, 205, 209, 212, 228, 231, 284, 306, 326, 335, 365, 393, 405, 444, 455, 462, 471, 472, 491, 494, 502, 507, 650, 670, 678, 678, 801, 831, 846, 862, 891, 895, 950, 983, 991, 1005, 1007, 1042], "ζ = 1/4*": [17, 33, 46, 49, 53, 70, 95, 120, 127, 140, 151, 158, 168, 171, 182, 182, 187, 194, 212, 218, 223, 230, 289, 305, 325, 331, 373, 396, 407, 437, 457, 462, 469, 471, 492, 494, 503, 505, 653, 667, 677, 677, 807, 828, 848, 860, 892, 894, 956, 984, 987, 998, 1014, 1035], "ζ = 1/2": [35, 35, 70, 70, 73, 73, 103, 103, 136, 136, 154, 154, 166, 166, 178, 178, 182, 182, 216, 216, 226, 226, 297, 297, 326, 326, 388, 388, 422, 422, 459, 459, 469, 469, 494, 494, 503, 503, 661, 661, 677, 677, 819, 819, 854, 854, 894, 894, 971, 971, 991, 991, 1023, 1023]}}, "density_of_states": {"bin_width_cm-1": 100, "percent_of_modes": [10, 22, 12, 8, 16, 3, 7, 0, 9, 9, 4]}, "mean_frequency_cm-1": 439, "mean_frequency_by_element_cm-1": {"Sn": 199, "S": 496, "O": 460}, "debye_temperature_of_the_mean_frequency_K": 843, "widest_gap_cm-1": 142, "branch_groups": [{"branches": 22, "range_cm-1": [0, 249], "kinetic_energy_percent": {"O": 58, "Sn": 21, "S": 20}}, {"branches": 2, "range_cm-1": [284, 307], "kinetic_energy_percent": {"O": 77, "S": 21}}, {"branches": 2, "range_cm-1": [314, 350], "kinetic_energy_percent": {"O": 72, "Sn": 18}}, {"branches": 4, "range_cm-1": [365, 445], "kinetic_energy_percent": {"O": 81, "Sn": 12}}, {"branches": 8, "range_cm-1": [455, 508], "kinetic_energy_percent": {"O": 73, "S": 23}}, {"branches": 4, "range_cm-1": [650, 680], "kinetic_energy_percent": {"O": 66, "S": 33}}, {"branches": 6, "range_cm-1": [801, 928], "kinetic_energy_percent": {"O": 64, "S": 36}}, {"branches": 6, "range_cm-1": [950, 1048], "kinetic_energy_percent": {"O": 76, "S": 23}}], "zero_point_energy_meV_per_atom": 81.7, "vibrational_free_energy_meV_per_atom": {"50 K": 81, "100 K": 79, "200 K": 69, "298 K": 53, "600 K": -31, "1000 K": -195}, "vibrational_entropy_J_per_K_mol_atoms": {"50 K": 2.0, "100 K": 5.8, "200 K": 13.2, "298 K": 19.3, "600 K": 33.2, "1000 K": 45.0}, "isochoric_heat_capacity_J_per_K_mol_atoms": {"50 K": 3.5, "100 K": 7.9, "200 K": 13.6, "298 K": 17.1, "600 K": 22.0, "1000 K": 23.8}, "isochoric_specific_heat_at_298_K_J_per_g_K": 0.553, "mean_on_site_force_constant_N_per_m": {"Sn": 414, "S": 662, "O": 291}, "rms_displacement_along_one_axis_at_298_K_Å": null, "rms_displacement_along_one_axis_at_0_K_Å": null, "rms_displacement_by_axis_at_298_K_Å": null}, "structure": {"cell": {"a": 4.734, "b": 8.421, "c": 7.083, "beta": 114}, "sites": [["Sn", "2a", 0, 0, 0], ["S", "4e", 0.3432, 0.1589, 0.7092], ["O", "4e", 0.0859, 0.0769, 0.7522], ["O", "4e", 0.2746, 0.1619, 0.2107], ["O", "4e", 0.3693, 0.6511, 0.581]], "relaxed_in": "r²SCAN", "starting_structure": "a guess, made by putting other elements into another crystal's structure, and relaxing or resizing it with learned potentials"}, "ground_state": {"method": "r²SCAN", "program": "dft", "energy_above_hull_meV_per_atom": 53, "magnetic_order": "none"}, "notes_on_the_results": {"notes": ["No mode is imaginary at the wavevectors that were calculated. Between them the interpolation dips to 17i cm⁻¹ in a few modes, which is probably its own error. Calculated directly at q = (1/6, 0, −1/6), where it gave 15i, the lowest mode is 20 cm⁻¹.", "The zone's boundary is listed only where a wave doubles the cell. The softest mode there has 51% of its kinetic energy on O, 35% on Sn and 14% on S. O moves furthest.", "The displacements are unsettled and may be far off, and the sums at 50 to 200 K are less sure than the rest, since they rest on the longest waves, which the interpolation makes too soft."]}, "run_times": {"this_property": ["r²SCAN single point, 32 runs (18 atoms): from 16 s (64 k-points) to 39 s (72 k-points) on 4 vCPUs (AMD EPYC), summing to 12 min.", "r²SCAN single point, 115 runs: from 8 s (36 atoms, 32 k-points) to 46 s (108 atoms, 12 k-points) on 16 vCPUs (AMD EPYC), summing to 36 min.", "r²SCAN DFPT permittivity and Born charges with their ground state (18 atoms, 40 k-points, further k-points of its own for the field's response): 18 s on 16 vCPUs (AMD EPYC).", "phonopy, phonon spectrum and thermal properties from given force constants (18 atoms): 13 s on 4 vCPUs (Intel Xeon).", "phonopy, phonon density of states from given force constants (18 atoms): 4 s on 4 vCPUs (Intel Xeon).", "phonopy, phonon dispersion from given force constants (18 atoms): 1 s on 4 vCPUs (Intel Xeon).", "Together these used 10 vCPU-hours."]}}